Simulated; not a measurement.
{"material": "R-3m KErS₂(10-14) on F-43m InAs(110)", "family": "junctions of semiconductors and insulators", "design": {"substrate": "InAs", "film": "KErS2", "fit": 1}, "method": "One abrupt interface between two stoichiometric slabs in vacuum, at 0 K, with the film strained to the substrate. Indices are on the axes of each space group's standard setting. Each crystal was relaxed beforehand in r²SCAN+rVV10 in VASP. The learned potential PET-MAD ranked its faces and endings, and with D3 chose the arrangement, and but for magnetic metals and some other magnets set the film's thinning and inner displacements and each slab's far face, which DFT holds as they are. r²SCAN+rVV10 in our DFT code (PAW, 480 eV, dipole correction) relaxed up to 6 Å on each side of the interface, and the same atoms of each slab alone, for up to three pairs of endings. The values are those of the pair with the highest work of separation less the cost of its two cuts, which is the potential's less what the bare slabs gain in DFT. Band edges are those of the unstrained bulk crystals in HSE06, plus any spin–orbit shift from r²SCAN in VASP, lined up by the atoms' potentials in each slab's middle, and followed to the interface along any field there.", "check_against_measurements": {"summary": "The valence offsets were compared with published measurements on 103 pairs, whatever face was measured, and the conduction offsets on 40, many of them derived from measured gaps. They were 0.91 and 0.93 eV off (root mean square). Half of the valence offsets were within 0.38 eV, but 19 missed by over 1 eV, and the worst by 3.9 eV. Sorted afterwards, those with a face that is said to be made neutral by a partly filled plane, or with a warning of a field, did no better than predicting no change, and those with a gap of over 6 eV were about 1.2 eV off. The work and the dipole are unchecked. About a fifth of the library was added after this comparison: most of its magnets, ordered alloys and semimetals, every crystal of over 24 atoms, and those with Pr, Nd or a noble gas.", "properties": {"valence offset": {"bar": "missed, with a mean error in a change of 0.92 eV, against a bar of 0.35 and 1.76 for predicting no change", "least_change_taken_as_resolved": "0.95 eV"}, "conduction offset": {"bar": "missed, with a mean error in a change of 0.70 eV, against a bar of 0.35 and 1.42 for predicting no change", "least_change_taken_as_resolved": "0.95 eV"}}}, "known_limit": "Where our DFT code holds a lanthanide's 4f shell in the core, it uses pslibrary's PAW files with an added f projector. That projector was set by agreement with VASP, so a repeat in VASP isn't wholly independent. Our DFT code often warns that a k-mesh, which is shifted off Γ, lacks the crystal's symmetry. For 107 bulk crystals with that warning, the HSE06 gaps were within 0.1 eV of VASP's. Its effect on the slabs is untested.", "warnings": ["The 4f electrons of Er are held in the core, as for a trivalent atom, by pslibrary's PAW files with an added f projector that was set by agreement with VASP.", "Nothing tests how far the two crystals would react in time, or whether this interface could be grown. Other faces, endings or oxygen contents can give very different values."], "caution": "Some of these results are doubtful; see the notes after them.", "substrate": {"formula": "InAs", "space_group": "F-43m", "lattice_lengths_A": [6.088, 6.088, 6.088], "face": "(110)", "cells_in_the_ending": 1, "outer_planes_before_relaxing": "InAs, InAs at 2.2 Å", "on_the_relaxed_bare_face": "each element's outermost atom lies at a depth of 0.0 Å for As and 0.7 Å for In", "hse06_gap_eV": 0.29, "r2scan_rvv10_gap_without_spin_orbit_coupling_eV": 0.12, "spin_orbit_coupling_included": true, "bare_ionisation_energy_eV": 5.13, "bare_electron_affinity_eV": 4.84}, "film": {"formula": "KErS2", "space_group": "R-3m", "lattice_lengths_A": [3.98, 3.98, 21.797], "face": "(10-14)", "cells_in_the_ending": 1, "outer_planes_before_relaxing": "KErS, S at 0.4 Å, KErS at 3.0 Å", "on_the_relaxed_bare_face": "each element's outermost atom lies at a depth of 0.0 Å for K, 0.0 Å for S and 0.4 Å for Er", "note": "The lattice lengths are the unstrained crystal's, and the bare levels the strained film's.", "hse06_gap_eV": 3.2, "r2scan_rvv10_gap_without_spin_orbit_coupling_eV": 2.67, "spin_orbit_coupling_included": true, "bare_ionisation_energy_eV": 5.41, "bare_electron_affinity_eV": 2.21}, "fit": "3 cells of KErS₂(10-14) on 4 of InAs(110), with [20-2-1] along [1-10], in 104.8 Å² and 172 atoms; the film is strained by +2.0% and +0.1% in the plane and −0.1% along its normal", "values": {"valence_offset_eV": -1.29, "conduction_offset_eV": 1.61, "work_of_separation_J_per_m2": 0.5, "shortest_distance_across_A": 2.67, "interface_dipole_eV": -1.01, "alignment": "straddling (type I), with the lower conduction edge in InAs and the higher valence edge in InAs"}, "standard_errors": {}, "definitions": {"valence_offset_eV": "The film's valence edge less the substrate's.", "conduction_offset_eV": "The film's conduction edge less the substrate's.", "work_of_separation_J_per_m2": "The energy to part the interface into two relaxed slabs, with the film still strained.", "shortest_distance_across_A": "The shortest distance between an atom of the substrate and one of the film.", "interface_dipole_eV": "How far joining raises the film's levels against the substrate's, from where a common vacuum level puts them."}, "search": ["the learned potential PET-MAD, with D3's dispersion, relaxed 32 placings, and has a work of separation of 0.52 J/m² for this one", "InAs ends, before relaxing and in one cell of its face, in InAs, InAs at 2.2 Å", "KErS₂ ends, before relaxing and in one cell of its face, in KErS, S at 0.4 Å, KErS at 3.0 Å", "the potential has no spin, and was given Y in place of Er"], "other_endings": [], "bonding": "shortest distance across 2.67 Å (S–In, the film's atom first); contacts within 1.17 times their covalent radii and 0.7 Å of both atoms' shortest: S–In 1.9 per nm² at 2.67–2.68 Å, Er–As 1.9 per nm² at 2.95–2.96 Å, K–As 2.9 per nm² at 3.08–3.76 Å", "structure": {"cell_A": [[8.609, 0.0, 0.0], [0.0, 12.175, 0.0], [0.0, 0.0, 56.0]], "symbols": "In As In As In As In As In As In As In As In As In As In As In As In As In As In As In As In As In As In As In As In As In As In As In As In As In As In As In As In As In As In As In As In As In As In As In As In As In As In As In As In As In As In As In As In As S K Er S S K Er S S K Er S S K Er S S K Er S S K Er S S K Er S S K Er S S K Er S S K Er S S K Er S S K Er S S K Er S S K Er S S K Er S S K Er S S K Er S S K Er S S K Er S S K Er S S K Er S", "substrate_atoms": 88, "positions_from_the_learned_potential_A": [[0.0, 0.43, 7.5], [2.16, 1.72, 6.77], [2.16, 3.03, 9.08], [0.01, 4.55, 9.2], [0.0, 0.02, 11.36], [2.16, 1.55, 11.3], [2.15, 3.04, 13.47], [0.0, 4.57, 13.47], [4.3, 6.09, 15.63], [2.15, 1.52, 15.63], [2.15, 3.04, 17.78], [4.3, 4.57, 17.78], [0.0, 0.0, 19.93], [2.15, 1.52, 19.93], [2.15, 3.04, 22.08], [0.0, 4.57, 22.08], [8.61, 0.03, 24.21], [2.13, 1.58, 24.26], [2.06, 3.0, 26.49], [8.59, 4.64, 26.59], [0.02, 12.12, 28.49], [2.12, 1.57, 28.68], [0.0, 6.52, 7.5], [2.16, 7.81, 6.77], [2.16, 9.12, 9.08], [0.01, 10.64, 9.2], [0.0, 6.11, 11.36], [2.16, 7.64, 11.3], [2.15, 9.13, 13.47], [0.0, 10.65, 13.47], [4.3, 12.18, 15.63], [2.15, 7.61, 15.63], [2.15, 9.13, 17.78], [4.3, 10.65, 17.78], [0.0, 6.09, 19.93], [2.15, 7.61, 19.93], [2.15, 9.13, 22.08], [0.0, 10.65, 22.08], [8.59, 6.02, 24.29], [2.15, 7.52, 24.17], [2.12, 9.09, 26.25], [0.03, 10.64, 26.33], [8.58, 6.55, 28.5], [2.2, 7.88, 28.55], [4.31, 0.43, 7.5], [6.46, 1.72, 6.77], [6.47, 3.03, 9.08], [4.31, 4.55, 9.2], [4.31, 0.02, 11.36], [6.46, 1.55, 11.3], [6.46, 3.04, 13.47], [4.3, 4.57, 13.47], [8.61, 6.09, 15.63], [6.46, 1.52, 15.63], [6.46, 3.04, 17.78], [8.61, 4.57, 17.78], [4.3, 0.0, 19.93], [6.46, 1.52, 19.93], [6.46, 3.04, 22.08], [4.3, 4.57, 22.08], [4.3, 0.08, 24.16], [6.47, 1.58, 24.28], [6.52, 3.01, 26.52], [4.3, 4.46, 26.42], [4.25, 0.26, 28.0], [6.45, 1.45, 28.66], [4.31, 6.52, 7.5], [6.46, 7.81, 6.77], [6.47, 9.12, 9.08], [4.31, 10.64, 9.2], [4.31, 6.11, 11.36], [6.46, 7.64, 11.3], [6.46, 9.13, 13.47], [4.3, 10.65, 13.47], [8.61, 12.18, 15.63], [6.46, 7.61, 15.63], [6.46, 9.13, 17.78], [8.61, 10.65, 17.78], [4.3, 6.09, 19.93], [6.46, 7.61, 19.93], [6.46, 9.13, 22.08], [4.3, 10.65, 22.08], [4.31, 6.03, 24.24], [6.46, 7.56, 24.21], [6.47, 9.21, 26.24], [4.27, 10.61, 26.2], [4.3, 6.51, 28.0], [6.37, 7.95, 28.52], [2.21, 10.69, 49.23], [8.34, 0.54, 49.23], [3.94, 0.55, 48.85], [5.85, 10.69, 48.88], [4.06, 0.55, 46.21], [1.6, 10.69, 46.13], [5.97, 10.69, 46.14], [7.82, 0.55, 45.96], [5.94, 10.66, 43.37], [3.51, 0.56, 43.18], [7.82, 0.56, 43.18], [1.08, 10.75, 42.99], [7.79, 0.52, 40.46], [5.36, 10.71, 40.27], [1.05, 10.71, 40.27], [2.93, 0.61, 40.08], [1.02, 10.66, 37.55], [7.2, 0.56, 37.36], [2.9, 0.56, 37.36], [4.77, 10.75, 37.17], [2.89, 0.56, 34.62], [0.46, 10.73, 34.35], [4.79, 10.73, 34.38], [6.63, 0.57, 34.26], [4.78, 10.76, 31.62], [2.32, 0.6, 31.59], [6.62, 0.71, 31.5], [8.41, 10.82, 30.84], [2.21, 6.63, 49.23], [8.34, 8.66, 49.23], [3.94, 8.66, 48.85], [5.85, 6.63, 48.88], [4.06, 8.66, 46.21], [1.6, 6.64, 46.13], [5.97, 6.64, 46.14], [7.82, 8.66, 45.96], [5.94, 6.61, 43.37], [3.51, 8.68, 43.18], [7.82, 8.68, 43.18], [1.08, 6.69, 42.99], [7.79, 8.64, 40.46], [5.36, 6.65, 40.27], [1.05, 6.65, 40.27], [2.93, 8.72, 40.08], [1.02, 6.61, 37.55], [7.2, 8.68, 37.36], [2.9, 8.68, 37.36], [4.77, 6.69, 37.17], [2.88, 8.71, 34.59], [0.49, 6.64, 34.33], [4.73, 6.67, 34.38], [6.66, 8.7, 34.13], [4.77, 6.61, 31.65], [2.33, 8.77, 31.5], [6.57, 8.69, 31.37], [8.45, 6.55, 31.17], [2.21, 2.58, 49.23], [8.34, 4.6, 49.23], [3.94, 4.61, 48.85], [5.85, 2.57, 48.88], [4.06, 4.6, 46.21], [1.6, 2.58, 46.13], [5.97, 2.58, 46.14], [7.82, 4.6, 45.96], [5.94, 2.55, 43.37], [3.51, 4.62, 43.18], [7.82, 4.62, 43.18], [1.08, 2.63, 42.99], [7.79, 4.58, 40.46], [5.36, 2.59, 40.27], [1.05, 2.59, 40.27], [2.93, 4.66, 40.08], [1.02, 2.55, 37.55], [7.2, 4.62, 37.36], [2.9, 4.62, 37.36], [4.77, 2.63, 37.17], [2.88, 4.65, 34.6], [0.46, 2.62, 34.48], [4.73, 2.61, 34.44], [6.63, 4.67, 34.34], [4.73, 2.66, 31.76], [2.34, 4.51, 31.01], [6.65, 4.56, 31.71], [8.46, 2.65, 31.52]], "relaxed_positions_A": [[0.0, 0.43, 7.5], [2.16, 1.72, 6.77], [2.16, 3.03, 9.08], [0.01, 4.55, 9.2], [0.0, 0.02, 11.36], [2.16, 1.55, 11.3], [2.15, 3.04, 13.47], [0.0, 4.57, 13.47], [4.3, 6.09, 15.63], [2.15, 1.52, 15.63], [2.15, 3.04, 17.78], [4.3, 4.57, 17.78], [0.0, 0.0, 19.93], [2.15, 1.52, 19.93], [2.15, 3.04, 22.08], [0.0, 4.57, 22.08], [8.61, 0.03, 24.22], [2.13, 1.58, 24.25], [2.07, 3.0, 26.49], [8.59, 4.64, 26.61], [-0.0, 12.14, 28.52], [2.11, 1.59, 28.69], [0.0, 6.52, 7.5], [2.16, 7.81, 6.77], [2.16, 9.12, 9.08], [0.01, 10.64, 9.2], [0.0, 6.11, 11.36], [2.16, 7.64, 11.3], [2.15, 9.13, 13.47], [0.0, 10.65, 13.47], [4.3, 12.18, 15.63], [2.15, 7.61, 15.63], [2.15, 9.13, 17.78], [4.3, 10.65, 17.78], [0.0, 6.09, 19.93], [2.15, 7.61, 19.93], [2.15, 9.13, 22.08], [0.0, 10.65, 22.08], [8.59, 6.01, 24.3], [2.14, 7.52, 24.17], [2.12, 9.08, 26.26], [0.03, 10.66, 26.34], [8.57, 6.57, 28.52], [2.2, 7.89, 28.57], [4.31, 0.43, 7.5], [6.46, 1.72, 6.77], [6.47, 3.03, 9.08], [4.31, 4.55, 9.2], [4.31, 0.02, 11.36], [6.46, 1.55, 11.3], [6.46, 3.04, 13.47], [4.3, 4.57, 13.47], [8.61, 6.09, 15.63], [6.46, 1.52, 15.63], [6.46, 3.04, 17.78], [8.61, 4.57, 17.78], [4.3, 0.0, 19.93], [6.46, 1.52, 19.93], [6.46, 3.04, 22.08], [4.3, 4.57, 22.08], [4.3, 0.08, 24.17], [6.47, 1.58, 24.28], [6.52, 3.01, 26.53], [4.3, 4.47, 26.44], [4.24, 0.26, 28.03], [6.43, 1.48, 28.68], [4.31, 6.52, 7.5], [6.46, 7.81, 6.77], [6.47, 9.12, 9.08], [4.31, 10.64, 9.2], [4.31, 6.11, 11.36], [6.46, 7.64, 11.3], [6.46, 9.13, 13.47], [4.3, 10.65, 13.47], [8.61, 12.18, 15.63], [6.46, 7.61, 15.63], [6.46, 9.13, 17.78], [8.61, 10.65, 17.78], [4.3, 6.09, 19.93], [6.46, 7.61, 19.93], [6.46, 9.13, 22.08], [4.3, 10.65, 22.08], [4.31, 6.04, 24.26], [6.46, 7.57, 24.21], [6.47, 9.21, 26.27], [4.26, 10.61, 26.21], [4.3, 6.51, 28.05], [6.37, 7.96, 28.54], [2.27, 10.7, 49.17], [8.39, 0.55, 49.17], [3.99, 0.56, 48.79], [5.91, 10.7, 48.83], [4.12, 0.55, 46.15], [1.66, 10.7, 46.08], [6.03, 10.7, 46.08], [7.87, 0.56, 45.9], [6.0, 10.67, 43.31], [3.57, 0.57, 43.12], [7.87, 0.57, 43.12], [1.14, 10.76, 42.93], [7.84, 0.53, 40.4], [5.41, 10.72, 40.21], [1.11, 10.72, 40.21], [2.98, 0.61, 40.02], [1.08, 10.67, 37.49], [7.26, 0.57, 37.3], [2.95, 0.57, 37.3], [4.83, 10.76, 37.11], [2.94, 0.57, 34.6], [0.47, 10.75, 34.33], [4.81, 10.74, 34.36], [6.63, 0.58, 34.23], [4.8, 10.77, 31.62], [2.32, 0.6, 31.6], [6.62, 0.73, 31.53], [8.38, 10.84, 30.85], [2.27, 6.64, 49.17], [8.39, 8.67, 49.17], [3.99, 8.67, 48.79], [5.91, 6.64, 48.83], [4.12, 8.67, 46.15], [1.66, 6.64, 46.08], [6.03, 6.64, 46.08], [7.87, 8.67, 45.9], [6.0, 6.61, 43.31], [3.57, 8.69, 43.12], [7.87, 8.69, 43.12], [1.14, 6.7, 42.93], [7.84, 8.64, 40.4], [5.41, 6.66, 40.21], [1.11, 6.66, 40.21], [2.98, 8.73, 40.02], [1.08, 6.61, 37.49], [7.26, 8.69, 37.3], [2.95, 8.69, 37.3], [4.83, 6.7, 37.11], [2.94, 8.72, 34.58], [0.52, 6.65, 34.33], [4.75, 6.68, 34.37], [6.66, 8.7, 34.1], [4.79, 6.62, 31.65], [2.33, 8.79, 31.51], [6.55, 8.71, 31.4], [8.43, 6.55, 31.19], [2.27, 2.58, 49.17], [8.39, 4.61, 49.17], [3.99, 4.61, 48.79], [5.91, 2.58, 48.83], [4.12, 4.61, 46.15], [1.66, 2.59, 46.08], [6.03, 2.59, 46.08], [7.87, 4.61, 45.9], [6.0, 2.56, 43.31], [3.57, 4.63, 43.12], [7.87, 4.63, 43.12], [1.14, 2.64, 42.93], [7.84, 4.59, 40.4], [5.41, 2.6, 40.21], [1.11, 2.6, 40.21], [2.98, 4.67, 40.02], [1.08, 2.56, 37.49], [7.26, 4.63, 37.3], [2.95, 4.63, 37.3], [4.83, 2.64, 37.11], [2.94, 4.65, 34.58], [0.49, 2.63, 34.45], [4.75, 2.61, 34.42], [6.62, 4.67, 34.31], [4.75, 2.67, 31.76], [2.34, 4.51, 31.04], [6.65, 4.57, 31.73], [8.43, 2.65, 31.51]], "largest_force_eV_per_A": 0.017}, "notes_on_the_results": {"warnings": ["r²SCAN all but closes InAs's gap, so its edges are less sure.", "In the slab of KErS₂, the elements' potentials have shifted from the bulk's by amounts that differ by 0.32 eV, and their mean places its edges."]}, "run_times": ["structure search with the learned potential PET-MAD and D3 (172 atoms): 170 s on 16 vCPUs (AMD EPYC).", "r²SCAN+rVV10 potentials and edges of a bulk crystal in our DFT code, 2 runs (2 to 4 atoms): 4 s each on 16 vCPUs (AMD EPYC).", "HSE06 band edges of a bulk crystal in our DFT code (2 atoms): 6 s on 16 vCPUs (AMD EPYC).", "HSE06 band edges of a bulk crystal in our DFT code (4 atoms): 20 s on 16 vCPUs (AMD EPYC).", "r²SCAN+rVV10 relaxation of a slab in our DFT code, 3 runs (84 to 172 atoms): 118 to 760 s each on 16 vCPUs (AMD EPYC, Intel Xeon).", "r²SCAN+rVV10 single point of a slab in our DFT code, 3 runs (84 to 172 atoms): 57 to 1,020 s each on 16 vCPUs (AMD EPYC, Intel Xeon)."]}